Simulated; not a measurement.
{"title": "The binding of O–O pairs in NiAl", "host": {"structure": "CsCl type", "space_group": "Pm-3m (221)", "sites_in_the_supercell": 108, "its_shortest_side_Å": 12.1}, "method": "Plane-wave PAW DFT in VASP 6.6.1, at 0 K and with no zero-point energy, in one periodic supercell of the ideal crystal. The learned potential PET-MAD proposed starts, and r²SCAN relaxed them. PBEsol and RPBE are single points on those structures, scaled to each one's own volume, and might themselves prefer others. All three share r²SCAN's corrections for a denser k-mesh and for elastic images. Relaxations were at a fixed lattice, at 420 eV on a 2×2×2 Γ-centred mesh. The pairs' began shaken, and any symmetry that they nearly ended with was then made exact. The guests' values are from final single points at 500 eV, on a 4×4×4 Γ-centred mesh, with Gaussian smearing of 0.2 eV extrapolated to none. The denser mesh is 6×6×6 Γ-centred, with r²SCAN's density held, so VASP warns of its stress and forces, which aren't used. The potential relaxed 45 placings of the pair, and r²SCAN 4 of those: the nearest few, and the potential's lowest. So a lower form, or a bound one further apart, can have been missed. Sites are compared without the correction for images, with each of the host's elements equally far under its pure form, and another composition can favour another site. No run with a guest had spin.", "definitions": "A binding energy is the total energy of the two lone guests' cells, less that of the pair's cell and the perfect one, so it's positive where they attract. It's corrected for each cell's elastic energy with its periodic images, by point dipoles in an anisotropic continuum, from r²SCAN's stresses and stiffness in all three methods. Each guest is on the site that r²SCAN found lowest for it alone, of those listed as tried, and may shift in a pair. Only the lowest place of each sort is given, and another, such as a second kind of void, can lie within 0.03 eV. The host lacks only the atoms that the guests replace. No further vacancy, antisite or third guest takes part, and nothing precipitates, though any of those may lie far lower. Spins are collinear, with no spin–orbit coupling. A relaxation volume is that by which the free crystal would swell, and a moment is that in the atom's own sphere. A guest's neighbours are the host's atoms up to 0.35 Å beyond its nearest. A lone guest's offset of under 0.1 Å from its site may only be left from a shaken start.", "lab_check": "Pairs in compounds haven't been checked against measurements.", "known_errors": "The cell's size is probably the largest error. Going from 108 to 256 atoms moved r²SCAN's binding energy of the closest pair by 0.004 eV (2%) for Al–Al in Cu and 0.005 (10%) for Cu–Cu in Al, but by 0.08 (48%) for Ti–O in Al, whose greatest fell by 0.06 (60%). So one of under about 0.1 eV may be the cell's, even where the methods agree. Relaxing at the coarser settings can leave 0.02 eV, which is 20% of a weak binding of 0.1 eV. In five cases, denser meshes moved r²SCAN's by up to 0.024 eV (at most 14% of a case's largest), and the other two methods', with the shared correction, by up to 0.04 (at most 42%). In two, a higher cutoff with harder datasets moved them by up to 0.008 eV (5%). Those tests moved a lone guest's relaxation volume by up to 1.3 Å³ (20%). A harder search with the same potential, from another seed, found no lower pair in 6 of 6 cases. All these tests were in Al or Cu, but for one of the self-consistent mesh in Mo. Halving the smearing moves a binding energy by 0.005 eV on average (5% of a weak one), and by up to 0.025. No second code has repeated these values.", "host's_volume_per_atom_Å³": {"r²SCAN": 11.72, "PBEsol": 11.73, "RPBE": 12.4}, "lone_guests_in_r²SCAN": {"O": {"site": "off-centre in a vacancy of Ni", "other_sites_tried_eV_above_it": {"off-centre in a vacancy of Al": 2.43, "between the sites": 1.11}, "neighbours_Å": "4 Al at 1.98, 1 Ni at 1.98", "off_its_site_Å": 1.17, "Bader_charge": -1.71, "relaxation_volume_Å³": 0.8, "principal_elastic_dipoles_eV": [0.3, 0.3, 2.2]}}, "pairs": [{"distance_Å": 2.36, "binding_energy_eV": {"r²SCAN": 0.827, "PBEsol": 0.7, "RPBE": 0.729}, "of_which_the_corrections_eV": {"for_images": 0.0, "to_the_densest_mesh": -0.022}, "r²SCAN": {"their_sites'_distance_Å": 2.86, "shared_neighbours": 2, "change_in_relaxation_volume_Å³": -0.9, "host's_largest_move_Å": 0.35, "first O": {"neighbours_Å": "2 Al at 1.87, 1 Ni at 1.93, 2 Al at 2.08", "off_its_site_Å": 1.31, "Bader_charge": -1.69}, "second O": {"neighbours_Å": "2 Al at 1.90, 2 Al at 1.96", "off_its_site_Å": 1.14, "Bader_charge": -1.77}}}, {"distance_Å": 2.52, "binding_energy_eV": {"r²SCAN": 0.505, "PBEsol": 0.415, "RPBE": 0.44}, "of_which_the_corrections_eV": {"for_images": 0.007, "to_the_densest_mesh": 0.001}, "r²SCAN": {"their_sites'_distance_Å": 4.05, "shared_neighbours": 2, "change_in_relaxation_volume_Å³": 0.8, "host's_largest_move_Å": 0.33, "first O": {"neighbours_Å": "2 Al at 1.90, 1 Ni at 1.98, 2 Al at 2.09", "off_its_site_Å": 1.23, "Bader_charge": -1.68}, "second O": {"neighbours_Å": "2 Al at 1.90, 1 Ni at 1.98, 2 Al at 2.09", "off_its_site_Å": 1.23, "Bader_charge": -1.68}}}, {"distance_Å": 2.64, "binding_energy_eV": {"r²SCAN": 1.344, "PBEsol": 1.196, "RPBE": 1.181}, "of_which_the_corrections_eV": {"for_images": 0.0, "to_the_densest_mesh": -0.017}, "r²SCAN": {"their_sites'_distance_Å": 2.86, "shared_neighbours": 0, "change_in_relaxation_volume_Å³": -2.7, "host's_largest_move_Å": 0.3, "first O": {"neighbours_Å": "1 Ni at 1.97, 4 Al at 1.98", "off_its_site_Å": 1.2, "Bader_charge": -1.7}, "second O": {"neighbours_Å": "4 Al at 1.92", "off_its_site_Å": 1.42, "Bader_charge": -1.79}}}, {"distance_Å": 4.14, "binding_energy_eV": {"r²SCAN": 0.203, "PBEsol": 0.197, "RPBE": 0.196}, "of_which_the_corrections_eV": {"for_images": 0.001, "to_the_densest_mesh": -0.009}, "r²SCAN": {"their_sites'_distance_Å": 4.96, "shared_neighbours": 1, "change_in_relaxation_volume_Å³": 0.1, "host's_largest_move_Å": 0.3, "first O": {"neighbours_Å": "2 Al at 1.95, 1 Al at 1.96, 1 Ni at 1.98, 1 Al at 2.07", "off_its_site_Å": 1.18, "Bader_charge": -1.71}, "second O": {"neighbours_Å": "2 Al at 1.95, 1 Al at 1.96, 1 Ni at 1.98, 1 Al at 2.07", "off_its_site_Å": 1.18, "Bader_charge": -1.71}}}], "greatest_binding_energy_of_these_eV": {"r²SCAN": 1.344, "PBEsol": 1.196, "RPBE": 1.181}, "the_methods'_agreement": {"the_closest_form": "attracts in r²SCAN, PBEsol and RPBE", "each_method's_lowest_form": "attracts in r²SCAN, PBEsol and RPBE", "methods_that_prefer_another_form_than_r²SCAN's_by_over_0.02_eV": "none"}, "pairing_constant": {"about": "The number of pairs over the product of the lone guests' numbers, all three counted per host atom, in a dilute solution at equilibrium. It's summed over the listed forms that bind, each by its number of orientations, and has no vibrational or magnetic entropy, so it's good only to an order of magnitude at best. It's less sure where a lone guest rattles on its site, as F does in Cu, whose 24 orientations could as well count as one. The guests may not move fast enough to reach it.", "log10_at_100_°C": {"r²SCAN": 17.7, "PBEsol": 15.7, "RPBE": 15.5}, "log10_at_400_°C": {"r²SCAN": 9.6, "PBEsol": 8.5, "RPBE": 8.4}}, "atoms_near_r²SCAN's_lowest_pair_Å": "O 0.00 0.00 0.00; O 0.00 0.00 -2.64; Al 1.36 -1.36 -2.66; Al -1.36 1.36 -2.66; Al -1.36 -1.36 -2.66; Al 1.36 1.36 -2.66; Ni 0.00 0.00 1.97; Al 1.39 1.39 0.20; Al 1.39 -1.39 0.20; Al -1.39 1.39 0.20; Al -1.39 -1.39 0.20; Ni 0.00 -2.95 -1.21; Ni 2.95 0.00 -1.21; Ni -2.95 0.00 -1.21; Ni 0.00 2.95 -1.21; Ni 0.00 -2.92 -4.05; Ni 2.92 0.00 -4.05; Ni -2.92 0.00 -4.05; Ni 0.00 2.92 -4.05; Ni 0.00 2.86 1.64; Ni 2.86 0.00 1.64; Ni -2.86 0.00 1.64; Ni 0.00 -2.86 1.64", "doubts": ["Each guest replaces an atom of its own. The two weren't tried in place of a single atom, which may be lower.", "Some of these results are doubtful; see the notes after them."], "notes_on_the_results": {"doubts": ["Alone, O is in effect an interstitial bound to a vacancy, so part of a binding may be to the vacancy.", "r²SCAN's binding energy is still +0.20 eV in the farthest form, so further shells, and the guests' periodic images, may matter too."]}, "run_times": ["a reference's energy against its size, by r²SCAN in VASP, 3 runs (2 to 4 atoms): 86 to 297 s each on 32 vCPUs (AMD EPYC).", "a reference's energy against its size, by PBEsol in VASP (2 atoms): 44 s on 32 vCPUs (AMD EPYC).", "a reference's energy against its size, by RPBE in VASP (2 atoms): 51 s on 32 vCPUs (AMD EPYC).", "a relaxation by r²SCAN at the quick settings, in VASP, 13 runs (108 to 109 atoms): 941 to 9,718 s each on 32 vCPUs (AMD EPYC, Intel Xeon).", "the strained host, for its stiffness, by r²SCAN in VASP, 6 runs (2 atoms): 2,172 to 2,793 s each on 32 vCPUs (AMD EPYC, Intel Xeon).", "tests of the perfect cell for a distortion and a moment, by r²SCAN in VASP (108 atoms): 7,415 s on 32 vCPUs (AMD EPYC).", "a single point by r²SCAN at the final settings, and on a denser mesh with its density held, in VASP, 10 runs (108 to 109 atoms): 1,847 to 13,568 s each on 32 vCPUs (AMD EPYC, Intel Xeon).", "a search with the learned potential PET-MAD, 7 runs: 47 to 212 s each on 8 vCPUs (AMD EPYC, Intel Xeon).", "a single point by PBEsol at the final settings, in VASP, 6 runs (108 atoms): 435 to 2,095 s each on 32 vCPUs (AMD EPYC, Intel Xeon).", "a single point by RPBE at the final settings, in VASP, 6 runs (108 atoms): 656 to 3,621 s each on 32 vCPUs (AMD EPYC, Intel Xeon)."]}